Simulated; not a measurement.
{"property": "energy of slip along a plane", "host": "ZnSe", "host_structure": "zinc-blende", "slip": "slip by 1/2[1 -1 0] on (1 1 1), in the shuffle set", "condition": "2×10²⁰ free electrons per cm³", "series": ["The slip by 1/2[1 -1 0] on (1 1 1), in the shuffle set in zinc-blende ZnSe, by free carriers"], "definition": "It's the generalised stacking-fault energy: the excess over the perfect crystal, for each unit of area, as the crystal above a plane slips on that below. Its highest value is the unstable fault energy, and isn't a dislocation's Peierls barrier. On the straight path the atoms and the cell relax only along the normal. Its second half mirrors its first. On the free path they also relax sideways, at right angles to the vector. No atom relaxes along the vector, and the plane keeps its smallest cell, so a lower route may exist. The carriers have a uniform background of opposite charge in place of dopants, in the neutral crystal's lattice. The smearing weakens their binding, and a deep level can draw only on the carriers of this short cell.", "method": "r²SCAN, with plane waves and PAW, in a leaning periodic cell of 14 atoms with no vacuum, and one slip plane in its 23 Å. The learned potential PET-MAD mapped 165 shifts, up to 1.4 Å to either side of the straight path, in the unstrained neutral crystal. Its lowest route gave the free path's starts. The plane waves faded out smoothly about a cutoff of 450 eV, with Gaussian smearing of 0.1 eV, and energies are taken to zero width. It was relaxed on 9×9×1 k-points, and its energy is on 20×20×2. The DFT code's search for lower electronic states ran on each final structure, and included magnetic ones. HSE06, PBEsol and LDA repeated the highest points as single points on r²SCAN's structures, at 300, 300 and 300 eV. The structures were scaled by 0.994 for PBEsol and 0.983 for LDA, which brings the pure host to that functional's own volume. HSE06 took the coarser mesh, and its energies add r²SCAN's change from that to the finer one. There is no spin–orbit coupling, and no vibration or temperature. Neighbours are listed out to 2.99 Å, or to 1.22 times the nearest one's distance if that is more.", "known_errors": "The energy of slip hasn't been checked against measurements. Cells half as long again moved six curves' tops by 0.3% on average. A search on a wider grid, with about four times the points, found no lower unbroken path for any of 20 curves drawn at random. The effect of strain or of carriers hasn't been checked against measurements.", "geometry_r2SCAN": {"vector_in_the_printed_cells_ang": [2.003, -3.47, 0.0], "its_length_ang": 4.007, "gap_between_the_atomic_planes_ang": 2.454}, "straight_path": {"highest_energy_mJ_per_m2": {"r2SCAN": 845, "HSE06": 822, "PBEsol": 790, "LDA": 840}, "agreement": "The methods agree on the sign. They span 55, or 7% of their mean size.", "its_share_of_the_vector": 0.5, "steepest_slope_r2SCAN_GPa": 7.07, "curve_r2SCAN": {"share_of_the_vector": [0.071, 0.143, 0.214, 0.286, 0.357, 0.429, 0.5], "energy_mJ_per_m2": [25.5, 105, 237, 416, 616, 781, 845], "restoring_stress_GPa": [1.84, 3.71, 5.52, 6.85, 6.77, 4.29, 0.0], "expansion_along_the_normal_ang": [0.0, -0.01, -0.02, -0.02, -0.01, 0.02, 0.04], "shortest_distance_across_the_plane_ang": ["Zn–Se 2.46", "Zn–Se 2.48", "Zn–Se 2.53", "Zn–Se 2.61", "Zn–Se 2.73", "Zn–Se 2.91", "Zn–Se 3.11"]}, "at_the_highest_point_r2SCAN": {"on_the_coarser_mesh_mJ_per_m2": 845, "nearest_inequivalent_atoms": [{"element": "Zn", "height_ang": -4.51, "neighbours_ang": "3 Se at 2.454, 1 Se at 2.460", "bader_charge_e": 0.82}, {"element": "Se", "height_ang": -2.05, "neighbours_ang": "1 Zn at 2.460, 3 Zn at 2.471", "bader_charge_e": -0.8}, {"element": "Zn", "height_ang": -1.19, "neighbours_ang": "3 Se at 2.471", "bader_charge_e": 0.86}, {"element": "Se", "height_ang": 1.19, "neighbours_ang": "3 Zn at 2.476", "bader_charge_e": -0.9}, {"element": "Zn", "height_ang": 2.07, "neighbours_ang": "1 Se at 2.463, 3 Se at 2.476", "bader_charge_e": 0.82}, {"element": "Se", "height_ang": 4.53, "neighbours_ang": "3 Zn at 2.447, 1 Zn at 2.463", "bader_charge_e": -0.83}], "cell_ang": [[4.007, 0.0, 0.0], [2.003, 3.47, 0.0], [-1.002, -0.578, 22.938]], "atoms_ang": ["Se 0.000 0.000 1.207", "Zn 2.003 1.157 2.019", "Se 2.003 1.157 4.477", "Zn 4.007 2.313 5.294", "Se 4.007 2.313 7.754", "Zn 0.000 0.000 8.621", "Se 3.005 1.735 10.995", "Zn 5.009 2.892 11.878", "Se 5.009 2.892 14.341", "Zn 1.002 0.578 15.139", "Se 1.002 0.578 17.608", "Zn 3.005 1.735 18.413", "Se 3.005 1.735 20.877", "Zn 5.009 2.892 21.685"]}}, "free_path": {"highest_energy_mJ_per_m2": {"r2SCAN": 739, "HSE06": 729, "PBEsol": 690, "LDA": 729}, "agreement": "The methods agree on the sign. They span 49, or 7% of their mean size.", "its_share_of_the_vector": 0.5, "curve_r2SCAN": {"share_of_the_vector": [0.071, 0.143, 0.214, 0.286, 0.357, 0.429, 0.5, 0.571, 0.643, 0.714, 0.786, 0.857, 0.929], "energy_mJ_per_m2": [25.4, 103, 229, 392, 563, 693, 739, 693, 563, 392, 229, 103, 25.4], "restoring_stress_GPa": [1.83, 3.6, 5.14, 6.06, 5.53, 3.18, 0.0, -3.18, -5.53, -6.06, -5.14, -3.6, -1.83], "expansion_along_the_normal_ang": [0.0, -0.01, -0.03, -0.05, -0.07, -0.1, -0.1, -0.1, -0.07, -0.05, -0.03, -0.01, 0.0], "move_to_the_side_ang": [-0.01, -0.07, -0.16, -0.26, -0.44, -0.61, -0.7, -0.61, -0.44, -0.26, -0.16, -0.07, -0.01], "shortest_distance_across_the_plane_ang": ["Zn–Se 2.46", "Zn–Se 2.48", "Zn–Se 2.53", "Zn–Se 2.60", "Zn–Se 2.71", "Zn–Se 2.88", "Zn–Se 3.07", "Zn–Se 2.88", "Zn–Se 2.71", "Zn–Se 2.60", "Zn–Se 2.53", "Zn–Se 2.48", "Zn–Se 2.46"]}, "at_the_highest_point_r2SCAN": {"on_the_coarser_mesh_mJ_per_m2": 736, "nearest_inequivalent_atoms": [{"element": "Zn", "height_ang": -4.42, "neighbours_ang": "3 Se at 2.453, 1 Se at 2.458", "bader_charge_e": 0.83}, {"element": "Se", "height_ang": -1.97, "neighbours_ang": "1 Zn at 2.432, 1 Zn at 2.454, 2 Zn at 2.480", "bader_charge_e": -0.81}, {"element": "Zn", "height_ang": -1.12, "neighbours_ang": "1 Se at 2.432, 2 Se at 2.480", "bader_charge_e": 0.87}, {"element": "Se", "height_ang": 1.12, "neighbours_ang": "1 Zn at 2.453, 2 Zn at 2.499", "bader_charge_e": -0.92}, {"element": "Zn", "height_ang": 2.02, "neighbours_ang": "1 Se at 2.453, 1 Se at 2.460, 2 Se at 2.499", "bader_charge_e": 0.82}, {"element": "Se", "height_ang": 4.48, "neighbours_ang": "3 Zn at 2.448, 1 Zn at 2.460", "bader_charge_e": -0.84}], "cell_ang": [[4.007, 0.0, 0.0], [2.003, 3.47, 0.0], [-1.61, -0.93, 22.796]], "atoms_ang": ["Se 0.080 0.046 1.288", "Zn 2.084 1.203 2.103", "Se 2.089 1.206 4.557", "Zn 4.096 2.365 5.377", "Se 4.026 2.325 7.829", "Zn -0.010 -0.006 8.677", "Se 2.463 1.422 10.916", "Zn 4.439 2.563 11.820", "Se 4.486 2.590 14.279", "Zn 0.479 0.277 15.080", "Se 0.476 0.275 17.546", "Zn 2.480 1.432 18.354", "Se 2.479 1.431 20.815", "Zn 4.482 2.588 21.627"]}}, "perfect_crystal_r2SCAN": {"space_group": "F-43m (216)", "unstrained_cell_to_which_the_indices_refer": {"a_ang": 5.667, "b_ang": 5.667, "c_ang": 5.667, "alpha": 90.0, "beta": 90.0, "gamma": 90.0}, "bulk_modulus_at_fixed_shape_and_sites_GPa": 65, "unstrained_gap_eV": 1.88, "atoms": [{"element": "Se", "neighbours_ang": "4 Zn at 2.454", "bader_charge_e": -0.84}, {"element": "Zn", "neighbours_ang": "4 Se at 2.454", "bader_charge_e": 0.83}]}, "run_times": ["r²SCAN relaxation of the perfect crystal, in the DFT code (2 atoms): 9 s on 8 vCPUs (AMD EPYC).", "a search of paths of slip on the learned potential PET-MAD (8 atoms): 24 s on 16 vCPUs (Intel Xeon).", "r²SCAN single points of the perfect crystal, in the DFT code (14 atoms): 331 s on 8 vCPUs (Intel Xeon).", "r²SCAN relaxations and single points along a slip, in the DFT code, 3 runs (14 atoms): 202 to 2,824 s each on 16 vCPUs (AMD EPYC, AMD EPYC 9755, Intel Xeon Platinum 8375C).", "HSE06 single points on r²SCAN's structures, in the DFT code (14 atoms): 473 s on 16 vCPUs (Intel Xeon).", "PBEsol search for the perfect crystal's volume, in the DFT code (2 atoms): 4 s on 8 vCPUs (AMD EPYC).", "PBEsol single points on r²SCAN's structures, in the DFT code (14 atoms): 158 s on 16 vCPUs (Intel Xeon 6975P-C).", "LDA search for the perfect crystal's volume, in the DFT code (2 atoms): 4 s on 8 vCPUs (AMD EPYC).", "LDA single points on r²SCAN's structures, in the DFT code (14 atoms): 154 s on 16 vCPUs (Intel Xeon 6975P-C)."]}